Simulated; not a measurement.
{"reaction": "CH3CH2OH + Si(OH)3(Si(OH)3) → SiH(OH)3 + Si(OH)3(OCH2CH3)", "site": "Si(OH)3(Si(OH)3) stands for an oxygen vacancy, which is an Si–Si bond. The surface is silica.", "what": "Exchange. It breaks H–O and Si–Si, and makes H–Si and Si–O.", "about": "In area-selective deposition, unwanted growth often starts at a few sites or flaws of the surface that should stay bare. This is one first reaction at such a site, of a precursor, a fragment of one, an inhibitor, a co-reactant or a by-product. The second reactant is a small molecule that stands for one site of a surface, and its other groups only cap the bonds that would go on into the solid. It's free in the gas, so it lacks the solid's stiffness, crowding and neighbouring sites, and a cap that bends round and binds can set a value or a trend. Each molecule is taken as a monomer, though some dimerise, as many of Al's do. The entropies and rates are those of two free molecules, so they don't give a chance of sticking to a surface. The reaction was listed by rule, so the same pair may react faster in another way, and its molecules may never have been made. A complex may be held by a cap, and needn't be the lowest. Formulas show which atoms were joined at the start, and no multiple bonds.", "method": {"program": "PySCF 2.15.1, in Gaussian basis sets with density fitting. Elements beyond Kr have scalar-relativistic core potentials, and lighter ones no relativity.", "search": "The learned potential OrbMol-v2 searched each molecule's shapes, conformers and spins. It sought the path from random guesses with the bonds half made, and by drawing the free molecules together, and followed each saddle down on both sides. Isomers of one complex are taken to interconvert freely.", "structures": "The lowest few forms of each molecule and the lowest path's saddles were relaxed in ωB97X-D3(BJ), in def2-TZVP with def2-SVP on C and H. So were that path's intermediates, and the reactants' complex and the deepest one where the potential binds them by over 34 kJ/mol, in one whole spin. That functional also gave the harmonic vibrations (by finite differences), the dipoles, the Mayer bond orders and the Hirshfeld charges, whose free atoms are spherical, spin-restricted Hartree–Fock ones.", "energies": "Single points on those structures in def2-TZVPD, with no counterpoise correction. ωB97M-V is the main method, and each molecule has the spin that is lowest in it. Open shells are unrestricted, and so is a singlet saddle, pair's complex or molecule with a partly filled d shell, where ωB97X-D3(BJ) finds that lower. Those states were tested for stability only in that functional, from which the others start. The d⁰ molecules of Cr, Ru and Os were tested too, unless a doubt says otherwise, but are taken as open shells only where all four functionals prefer that by 8 kJ/mol or more, since exact exchange favours it. Other singlet molecules are restricted and untested. r²SCAN has no exact exchange, and usually puts barriers too low. Spin–orbit coupling is left out, but for the levels of free O, OH and halogen atoms, which are from separate first-order PBE0 runs in our DFT code.", "CCSD(T)": "On restricted Hartree–Fock orbitals with a frozen core, in def2-TZVPP, plus MP2's change on going to def2-QZVPP. It isn't extrapolated to a complete basis. Transition metals' outer s and p shells, and the d shells of Ga to Br and In to I, are correlated in these valence bases with no counterpoise correction, which overbinds their saddles and complexes (by up to 26 kJ/mol, or 39%, in a few tests in MP2).", "thermal_terms": "Ideal gases at 1 bar, of rigid rotors with unscaled harmonic vibrations, each in one conformer. The entropy of modes under about 100 cm⁻¹ is damped by Grimme's formula. All the methods share these terms.", "rates": "Transition-state theory from the free reactants over each saddle, with Eckart's tunnelling. That is in series with their meeting, as hard spheres 5 Å across, and with the products' parting, by detailed balance with such a meeting (or for a single product, with its falling apart at kT/h). They're forward rates, in the limit of high pressure, with any complex in a steady state. An error of 10 kJ/mol changes one eightfold at 300 °C. The shared entropies' error can be tenfold too, and isn't in the spread."}, "known_errors": ["Against measurements on small molecules, ωB97M-V missed three of our five marks. Its reaction enthalpies are off by 7 kJ/mol on average (8%) in 27 cases with no transition metal, which passed, and by 20 (24%) in 14 with one, which missed. Its 16 rates of abstraction are off threefold on average, which passed. Its 12 other rates are off twentyfold, and their changes between like cases by 106%, which missed. The worst are its only two of transition metals: Ti(NMe2)4 with NH3 is ten million times too slow, for no known reason, and Fe(CO)4 with H2, which changes spin, 20,000 times too fast. Its 20 activation energies are off by 7 kJ/mol (42%), which missed. In that order CCSD(T), which lacks that Ti case, is off by 6%, 16%, elevenfold, eightfold and 21%. Four more cases have no calculated rate. Nearly all the rates are of silanes and germanes, and none is of Mo, W, Ru, Rh or Ir, nor of an exchange between centres, a silylation, an addition to an oxo or a transfer of O.", "In 47 random cases with a rate, most of them small, a separate search from other random starts gave one over ten times higher in 1 (2%), by 300,000 times, and over ten times lower in 2.", "DFT refines only the potential's lowest saddle for a stage, unless that fails. ", "No site's model was checked against a measurement on a surface. So a small difference between two sites may be chance."], "molecules": {"CH3CH2OH": {"spin": "singlet", "reacting_bonds": ["H–O 0.96 Å, order 0.98"], "dipole_D": 1.66, "symmetry_number": 1}, "Si(OH)3(Si(OH)3)": {"spin": "singlet", "reacting_bonds": ["Si–Si 2.32 Å, order 0.88"], "charges_e": ["Si +0.42"], "dipole_D": 0.12, "symmetry_number": 2}, "SiH(OH)3": {"spin": "singlet", "reacting_bonds": ["H–Si 1.48 Å, order 0.96"], "dipole_D": 1.63, "symmetry_number": 1}, "Si(OH)3(OCH2CH3)": {"spin": "singlet", "reacting_bonds": ["Si–O 1.63 Å, order 1.21"], "charges_e": ["Si +0.56"], "dipole_D": 0.39, "symmetry_number": 1}}, "reaction_enthalpy_at_298_K_kJ_mol": {"ωB97M-V": -144.2, "PW6B95-D3(BJ)": -136.3, "PBE0-D3(BJ)": -125.2, "r²SCAN-D4": -139.0, "CCSD(T)": -144.8, "range": "19.6 kJ/mol, 14% of their mean size", "signs": "agree"}, "of_which_zero_point_kJ_mol": -2.7, "reaction_entropy_at_298_K_J_mol_K": 10.8, "ωB97M-V_reaction_free_energy_at_1_bar_kJ_mol": {"100 °C": -148.4, "200 °C": -149.5, "300 °C": -150.7, "400 °C": -151.8}, "paths": [{"whole_spin": "singlet", "tries": 224, "path": "The lowest found. A lower one may exist.", "stages": [{"imaginary_mode_cm-1": "222i", "enthalpy_over_the_free_reactants_at_298_K_kJ_mol": {"ωB97M-V": 88.5, "PW6B95-D3(BJ)": 92.2, "PBE0-D3(BJ)": 92.4, "r²SCAN-D4": 87.5, "range": "4.9 kJ/mol, 5% of their mean size", "signs": "agree"}, "of_which_zero_point_kJ_mol": 7.5, "entropy_at_298_K_J_mol_K": -194.9, "parting": ["H–O 1.00 Å, order 0.78", "Si–Si 2.82 Å, order 0.59"], "forming": ["H–Si 2.31 Å, order 0.19", "Si–O 1.82 Å, order 0.67"], "charge_on_the_first_reactants_atoms_e": 0.27, "structure_Å": "C 0.00 0.00 0.00; H -0.10 -0.85 0.69; H -0.95 0.10 -0.55; H 0.81 -0.22 -0.72; C 0.28 1.29 0.75; H 0.42 2.14 0.07; H -0.50 1.53 1.48; O 1.52 1.22 1.51; H 1.60 0.57 2.27; O 2.69 -1.07 4.63; H 2.51 -0.42 5.32; Si 3.42 -0.47 3.24; O 4.81 0.34 3.77; H 5.44 -0.14 4.31; O 3.90 -1.92 2.53; H 3.95 -2.70 3.09; Si 3.20 0.98 0.83; O 4.44 1.84 1.45; H 4.83 1.50 2.27; O 2.78 1.91 -0.48; H 3.52 2.39 -0.86; O 3.39 -0.50 0.15; H 3.62 -1.23 0.75"}], "lowest_complexes_found": [{"what": "the products' complex", "enthalpy_over_the_free_reactants_at_298_K_kJ_mol": {"ωB97M-V": -192.9, "PW6B95-D3(BJ)": -181.4, "PBE0-D3(BJ)": -175.3, "r²SCAN-D4": -191.1, "range": "17.6 kJ/mol, 10% of their mean size", "signs": "agree"}, "entropy_at_298_K_J_mol_K": -182.3, "parting": ["H–O 4.78 Å, order 0.00", "Si–Si 4.01 Å, order 0.00"], "forming": ["H–Si 1.48 Å, order 0.96", "Si–O 1.64 Å, order 1.13"], "charge_on_the_first_reactants_atoms_e": -0.18}, {"what": "the reactants' complex", "enthalpy_over_the_free_reactants_at_298_K_kJ_mol": {"ωB97M-V": -45.4, "PW6B95-D3(BJ)": -43.1, "PBE0-D3(BJ)": -48.1, "r²SCAN-D4": -48.4, "range": "5.3 kJ/mol, 11% of their mean size", "signs": "agree"}, "entropy_at_298_K_J_mol_K": -169.1, "parting": ["H–O 0.97 Å, order 0.94", "Si–Si 2.33 Å, order 0.88"], "forming": ["H–Si 3.04 Å, order 0.00", "Si–O 3.59 Å, order 0.02"], "charge_on_the_first_reactants_atoms_e": 0.05}]}], "rates": {"°C": [100, 200, 300, 400], "log10_rate_constant_cm3_per_molecule_and_s": {"ωB97M-V": [-29.0, -26.3, -24.5, -23.2], "PW6B95-D3(BJ)": [-29.5, -26.7, -24.8, -23.5], "PBE0-D3(BJ)": [-29.6, -26.7, -24.8, -23.5], "r²SCAN-D4": [-28.9, -26.2, -24.4, -23.1], "range": [0.7, 0.5, 0.4, 0.4]}, "ωB97M-V_log10_chance_per_collision": [-19.6, -16.9, -15.1, -13.9], "ωB97M-V_limited_at_300_°C_by": "a saddle", "ωB97M-V_tunnelling_factor_at_the_highest_saddle": [1.0, 1.0, 1.0, 1.0]}, "run_times": ["search over shapes, conformers and spins, with the learned potential OrbMol-v2, 4 runs (8 to 15 atoms): 20 to 56 s each on 4 vCPUs (AMD EPYC, Intel Xeon).", "ωB97X-D3(BJ) relaxations and vibrations, and single points in four functionals, in PySCF, 2 runs (8 to 9 atoms): 112 to 155 s each on 4 vCPUs (Intel Xeon).", "ωB97X-D3(BJ) relaxations and vibrations, and single points in four functionals, in PySCF, 2 runs (14 to 15 atoms): 511 to 589 s each on 8 vCPUs (AMD EPYC).", "search for a reaction's path, with the learned potential OrbMol-v2, 2 runs (23 atoms): 971 to 1,408 s each on 16 vCPUs (AMD EPYC).", "ωB97X-D3(BJ) saddle search and vibrations, and single points in four functionals, in PySCF (23 atoms): 1,608 s on 16 vCPUs (Intel Xeon).", "ωB97X-D3(BJ) relaxation of a complex, its vibrations, and single points in four functionals, in PySCF, 2 runs (23 atoms): 2,188 to 2,692 s each on 16 vCPUs (AMD EPYC).", "CCSD(T) in a triple-zeta basis, and MP2 in that and a quadruple-zeta one, in PySCF (9 atoms): 73 s on 4 vCPUs (Intel Xeon).", "CCSD(T) in a triple-zeta basis, and MP2 in that and a quadruple-zeta one, in PySCF, 2 runs (14 to 15 atoms): 1,388 to 1,543 s each on 16 vCPUs (AMD EPYC).", "CCSD(T) in a triple-zeta basis, and MP2 in that and a quadruple-zeta one, in PySCF (8 atoms): 144 s on 8 vCPUs (AMD EPYC)."]}